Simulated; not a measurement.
{"material": "Im-3m Ta(100) on P4₁2₁2 TeO₂(101)", "family": "metals on semiconductors and insulators", "design": {"substrate": "TeO2", "film": "Ta", "fit": 1}, "method": "One abrupt interface between two stoichiometric slabs in vacuum, at 0 K, with the film strained to the substrate. Indices are on the axes of each space group's standard setting. Each crystal was relaxed beforehand in r²SCAN+rVV10 in VASP. The learned potential PET-MAD ranked its faces and endings, and with D3 chose the arrangement, and but for magnetic metals and some other magnets set the film's thinning and inner displacements and each slab's far face, which DFT holds as they are. r²SCAN+rVV10 in our DFT code (PAW, 480 eV, dipole correction) relaxed up to 6 Å on each side of the interface, and the same atoms of each slab alone, for up to three pairs of endings. The values are those of the pair with the highest work of separation less the cost of its two cuts, which is the potential's less what the bare slabs gain in DFT. Band edges are those of the unstrained bulk crystals in HSE06, plus any spin–orbit shift from r²SCAN in VASP, lined up by the atoms' potentials in each slab's middle, and followed to the interface along any field there.", "check_against_measurements": {"summary": "The barriers were compared with published measurements on 249 pairs, whatever face was measured and with a pair's two barriers related by its measured gap, and were 0.45 eV off for electrons and 0.53 for holes (root mean square), with the largest misses on wide gaps. Their differences between two substrates under one metal beat predicting none, though for electrons only narrowly without the gaps of over 5 eV, but those between two metals on one substrate didn't: they were 0.44 eV off against 0.38, though 70% of those measured at 0.2 eV or more had the right sign. The works were compared with those of 62 pairs, mostly from liquid drops on ceramics or glass and then raised by 28% (the median by which the solid metals' calculated surface energies exceed their liquids' measured surface tensions), and were 0.76 J/m² too high on average, most of all on nitrides, SiC and diamond, and their differences were worse than predicting none (1.04 against 0.54 J/m²). The dipole is unchecked. Where two metals' barriers were calculated to differ by 0.65 eV or more, the measured difference was typically a third of that, so a ranking of metals is the calculation's, and may not hold in real contacts. The 25 electron barriers that were calculated at 0.6 eV or less, with 1.5 eV or more for holes, were 0.5 eV too low on average. About a fifth of the library was added after this comparison: most of its magnets, ordered alloys and semimetals, every crystal of over 24 atoms, and those with Pr, Nd or a noble gas. Eleven electron barriers with those metals, seven of them Cr's, were then 0.77 eV off, or 0.43 without Cr on BN, which was 2.2 eV too low. Three more were stopped unfinished.", "properties": {"electron barrier": {"bar": "missed, with an error in a change of substrate of 0.63 eV, against a bar of 0.40 and 1.31 for predicting no change", "least_change_taken_as_resolved": "0.65 eV"}, "hole barrier": {"bar": "missed, with an error in a change of substrate of 0.80 eV, against a bar of 0.40 and 1.71 for predicting no change", "least_change_taken_as_resolved": "0.8 eV"}}, "failed": {"a barrier's change between two metals on one substrate": "an error of 0.44 eV, against a bar of 0.40 and 0.38 for predicting no change", "work of separation": "an error in a change of 1.04 J/m², against a bar of 0.45 and 0.54 for predicting no change"}}, "known_limit": "Against measurements of liquid metals on crystals with a gap, this method's works of separation did worse than predicting no change. They are those of ideal, clean faces, and can be many times the measured ones, above all on diamond, SiC and nitrides.", "warnings": ["Nothing tests how far the two crystals would react in time, or whether this interface could be grown. Other faces, endings or oxygen contents can give very different values."], "caution": "Some of these results are doubtful; see the notes after them.", "substrate": {"formula": "TeO2", "space_group": "P4_12_12", "lattice_lengths_A": [4.776, 4.776, 7.6], "face": "(101)", "cells_in_the_ending": 1, "outer_planes_before_relaxing": "TeO₂, TeO at 0.9 Å, O at 1.2 Å, TeO at 1.7 Å", "on_the_relaxed_bare_face": "each element's outermost atom lies at a depth of 0.0 Å for O and 0.1 Å for Te", "hse06_gap_eV": 4.13, "r2scan_rvv10_gap_without_spin_orbit_coupling_eV": 3.46, "spin_orbit_coupling_included": true, "bare_ionisation_energy_eV": 7.07, "bare_electron_affinity_eV": 2.94}, "film": {"formula": "Ta", "space_group": "Im-3m", "lattice_lengths_A": [3.294, 3.294, 3.294], "face": "(100)", "cells_in_the_ending": 1, "outer_planes_before_relaxing": "Ta, Ta at 1.6 Å", "note": "The lattice lengths are the unstrained crystal's, and the bare levels the strained film's.", "bare_work_function_eV": 4.01}, "fit": "4 cells of Ta(100) on 1 of TeO₂(101), with [01-1] along [010], in 42.9 Å² and 88 atoms; the film is strained by +2.5% and −3.7% in the plane and +1.1% along its normal", "values": {"electron_barrier_eV": 1.74, "hole_barrier_eV": 2.38, "work_of_separation_J_per_m2": 4.09, "shortest_distance_across_A": 1.93, "interface_dipole_eV": -0.67}, "standard_errors": {}, "definitions": {"electron_barrier_eV": "The substrate's conduction edge less the Fermi level.", "hole_barrier_eV": "The Fermi level less the substrate's valence edge.", "work_of_separation_J_per_m2": "The energy to part the interface into two relaxed slabs, with the film still strained.", "shortest_distance_across_A": "The shortest distance between an atom of the substrate and one of the film.", "interface_dipole_eV": "How far joining raises the film's levels against the substrate's, from where a common vacuum level puts them."}, "search": ["the learned potential PET-MAD, with D3's dispersion, relaxed 32 placings, and has a work of separation of 4.24 J/m² for this one", "TeO₂ ends, before relaxing and in one cell of its face, in TeO₂, TeO at 0.9 Å, O at 1.2 Å, TeO at 1.7 Å"], "other_endings": [], "bonding": "shortest distance across 1.93 Å (Ta–O, the film's atom first); contacts within 1.17 times their covalent radii and 0.7 Å of both atoms' shortest: Ta–O 14.0 per nm² at 1.93–2.22 Å, Ta–Te 9.3 per nm² at 2.75–3.01 Å", "structure": {"cell_A": [[4.776, 0.0, 0.0], [0.0, 8.976, 0.0], [0.0, 0.0, 44.8]], "symbols": "Te O O O Te O O Te O O O Te Te O O O Te O O Te O O O Te Te O O O Te O O Te O O O Te Te O O O Te O O Te O O O Te Te O O O Te O O Te O O O Te Ta Ta Ta Ta Ta Ta Ta Ta Ta Ta Ta Ta Ta Ta Ta Ta Ta Ta Ta Ta Ta Ta Ta Ta Ta Ta Ta Ta", "substrate_atoms": 60, "positions_from_the_learned_potential_A": [[4.73, 7.47, 7.26], [0.72, 5.41, 7.4], [3.87, 0.23, 7.15], [4.03, 2.97, 7.65], [2.68, 1.7, 7.98], [3.37, 6.71, 8.33], [1.03, 8.15, 8.74], [0.17, 4.39, 8.88], [1.56, 3.12, 9.13], [1.62, 5.57, 10.03], [3.11, 1.05, 9.72], [2.27, 7.32, 10.02], [4.69, 1.4, 11.17], [0.66, 7.74, 11.33], [4.13, 3.18, 11.38], [3.63, 5.8, 11.88], [2.5, 4.29, 12.19], [3.54, 0.51, 12.39], [1.16, 1.86, 12.81], [0.11, 7.05, 13.01], [1.23, 5.57, 13.3], [1.73, 8.14, 13.82], [3.04, 3.69, 13.89], [2.28, 0.96, 14.02], [4.67, 3.95, 15.22], [0.66, 1.22, 15.35], [4.12, 5.74, 15.42], [3.62, 8.32, 15.94], [2.5, 6.83, 16.23], [3.54, 3.05, 16.43], [1.16, 4.4, 16.85], [0.11, 0.62, 17.06], [1.23, 8.11, 17.34], [1.73, 1.71, 17.87], [3.04, 6.23, 17.93], [2.28, 3.5, 18.07], [4.67, 6.49, 19.26], [0.66, 3.76, 19.4], [4.12, 8.29, 19.46], [3.62, 1.88, 19.99], [2.5, 0.4, 20.27], [3.54, 5.59, 20.48], [1.16, 6.94, 20.9], [0.09, 3.21, 21.12], [1.22, 1.72, 21.46], [1.72, 4.26, 21.93], [3.05, 8.75, 21.98], [2.32, 6.05, 22.13], [4.72, 0.17, 23.28], [1.24, 6.23, 23.92], [3.79, 1.92, 23.42], [3.89, 4.45, 23.81], [2.33, 2.68, 24.42], [3.86, 8.29, 24.64], [1.27, 1.1, 24.62], [4.5, 5.73, 25.01], [0.67, 4.35, 26.21], [3.06, 4.72, 26.45], [3.05, 2.2, 26.23], [1.88, 7.88, 26.51], [1.85, 5.62, 37.65], [4.24, 5.62, 36.18], [1.85, 5.62, 34.51], [4.24, 5.62, 32.82], [1.84, 5.62, 31.17], [4.21, 5.62, 29.55], [1.77, 5.37, 27.74], [1.85, 1.14, 37.65], [4.24, 1.14, 36.18], [1.85, 1.14, 34.51], [4.24, 1.14, 32.82], [1.87, 1.13, 31.16], [4.27, 1.16, 29.42], [2.02, 1.34, 27.77], [4.24, 7.87, 37.65], [1.85, 7.87, 36.18], [4.24, 7.87, 34.51], [1.86, 7.87, 32.82], [4.25, 7.89, 31.13], [1.87, 7.86, 29.51], [4.28, 7.87, 27.95], [4.24, 3.38, 37.65], [1.85, 3.38, 36.18], [4.24, 3.38, 34.51], [1.86, 3.38, 32.82], [4.23, 3.37, 31.19], [1.83, 3.37, 29.56], [4.14, 3.51, 27.63]], "relaxed_positions_A": [[4.73, 7.47, 7.26], [0.72, 5.41, 7.4], [3.87, 0.23, 7.15], [4.03, 2.97, 7.65], [2.68, 1.7, 7.98], [3.37, 6.71, 8.33], [1.03, 8.15, 8.74], [0.17, 4.39, 8.88], [1.56, 3.12, 9.13], [1.62, 5.57, 10.03], [3.11, 1.05, 9.72], [2.27, 7.32, 10.02], [4.69, 1.4, 11.17], [0.66, 7.74, 11.33], [4.13, 3.18, 11.38], [3.63, 5.8, 11.88], [2.5, 4.29, 12.19], [3.54, 0.51, 12.39], [1.16, 1.86, 12.81], [0.11, 7.05, 13.01], [1.23, 5.57, 13.3], [1.73, 8.14, 13.82], [3.04, 3.69, 13.89], [2.28, 0.96, 14.02], [4.67, 3.95, 15.22], [0.66, 1.22, 15.35], [4.12, 5.74, 15.42], [3.62, 8.32, 15.94], [2.5, 6.83, 16.23], [3.54, 3.05, 16.43], [1.16, 4.4, 16.85], [0.11, 0.62, 17.06], [1.23, 8.11, 17.34], [1.73, 1.71, 17.87], [3.04, 6.23, 17.93], [2.28, 3.5, 18.07], [4.67, 6.49, 19.26], [0.66, 3.76, 19.4], [4.12, 8.29, 19.46], [3.62, 1.88, 19.99], [2.5, 0.4, 20.27], [3.54, 5.59, 20.48], [1.16, 6.94, 20.9], [0.1, 3.22, 21.11], [1.22, 1.73, 21.45], [1.7, 4.27, 21.9], [3.04, 8.77, 21.98], [2.32, 6.04, 22.12], [4.72, 0.14, 23.23], [1.21, 6.21, 23.89], [3.8, 1.88, 23.47], [3.82, 4.52, 23.78], [2.33, 2.63, 24.44], [3.88, 8.16, 24.54], [1.27, 1.06, 24.59], [4.5, 5.74, 25.0], [0.64, 4.32, 26.2], [3.03, 4.68, 26.43], [3.05, 2.16, 26.24], [1.92, 7.88, 26.56], [1.87, 5.61, 37.69], [4.26, 5.61, 36.23], [1.88, 5.61, 34.55], [4.27, 5.61, 32.86], [1.86, 5.61, 31.24], [4.24, 5.58, 29.59], [1.76, 5.33, 27.73], [1.87, 1.12, 37.69], [4.26, 1.12, 36.23], [1.88, 1.12, 34.55], [4.27, 1.12, 32.86], [1.88, 1.12, 31.21], [4.28, 1.2, 29.5], [2.02, 1.34, 27.82], [4.26, 7.86, 37.69], [1.87, 7.85, 36.23], [4.26, 7.86, 34.55], [1.88, 7.86, 32.86], [4.27, 7.87, 31.17], [1.89, 7.84, 29.58], [4.32, 7.88, 28.04], [4.26, 3.37, 37.69], [1.87, 3.37, 36.23], [4.26, 3.37, 34.55], [1.88, 3.37, 32.86], [4.25, 3.37, 31.26], [1.84, 3.37, 29.62], [4.13, 3.52, 27.61]], "largest_force_eV_per_A": 0.058}, "notes_on_the_results": {"warnings": ["The joined cell has rearranged, moving an atom of O in TeO₂ by 2.5 Å, and another search could end elsewhere.", "The crystals have begun to react or mix, and the values include that. These atoms have lost at least half of their shortest bonds to their own crystal, and are bonded to the other: 2 O of TeO₂ (from Te to Ta) and 1 Te of TeO₂ (from O to Ta)."]}, "run_times": ["structure search with the learned potential PET-MAD and D3 (88 atoms): 239 s on 16 vCPUs (AMD EPYC).", "r²SCAN+rVV10 potentials and edges of a bulk crystal in our DFT code (12 atoms): 5 s on 16 vCPUs (AMD EPYC).", "HSE06 band edges of a bulk crystal in our DFT code (12 atoms): 10 s on 16 vCPUs (AMD EPYC).", "r²SCAN+rVV10 relaxation of a slab in our DFT code, 3 runs (28 to 88 atoms): 49 to 146 s each on 16 vCPUs (AMD EPYC, Intel Xeon).", "r²SCAN+rVV10 single point of a slab in our DFT code, 3 runs (28 to 88 atoms): 21 to 200 s each on 16 vCPUs (AMD EPYC)."]}